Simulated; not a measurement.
{"property": "cleavage with guests", "host": "Ru", "host_structure": "hcp", "plane": "(0 0 0 1)", "guest": "Ta on Ru sites", "coverage": "3.95 per nm², which is 1 in 4 of the plane's own cells", "series": ["The cleavage of hcp Ru on (0 0 0 1), with guests on Ru sites, 1 in 4 cells", "The cleavage of hcp Ru on (0 0 0 1), with Ta on Ru sites"], "definition": "The guests lie in an ordered sheet at the cut. The work of separation is the energy to part the crystal at a cut, per unit area, and so is the sum of the two new faces' energies. The rigid one moves the two sides apart with no atom relaxed, and the traction is its slope with the opening. The relaxed work's change for each guest is the guest's energy on the new face less that in the crystal, which is the segregation energy in Rice and Wang's theory of embrittlement. A negative one weakens the crystal. The number of guests is fixed, as in a fast fracture, and every cell is neutral. The relaxed work takes them from their lowest form in the crystal to their lowest on a face, and the rigid one parts the crystal as it has relaxed around them. The rigid values are those of one cut. The cut one layer further along, or one that leaves the guests on the other half, can be weaker. Other defects of the same atoms in the crystal, such as an interstitial guest beside a vacancy, weren't searched, and may be lower. The z axis is the plane's normal, so a slab's upper face is (0 0 0 1).", "method": "r²SCAN in VASP 6.6.1 (a patched build), on 32 sites that are 17.0 Å thick, in a cell of 5.41 × 5.41 Å at 60°, with about 12.5 Å of vacuum once they're apart. The learned potential PET-MAD ranked the plane's cuts, of which r²SCAN's lowest was taken, and searched the clean faces for a reconstruction in this cell. It then relaxed the guest from the faces' outermost Ru sites, and from each sort of Ru site in the crystal, in 22 relaxations. r²SCAN relaxed the lowest forms, and every value and structure here is DFT's. In the crystal the plane's lattice and the cell's lean were held, and its height relaxed on the coarser mesh, so the traction at no opening isn't quite zero. Moments were tried with the guest in the crystal and on a face. In the guest's relaxations, the host's own atoms were given moments only on a face whose clean form has some. Proposed forms in which a layer peels off, or a whole dense plane of a clean face slides onto other sites, were left out, since in a metastable crystal they begin another phase. The slab's middle, with 8 of its atoms, was held as in the crystal. The rest was relaxed on 25 k-points, and the energy is on 75 k-points, with Methfessel–Paxton smearing of 0.16 eV and, where its faces differ, a dipole correction. A relaxation had that only if the slab has a gap and its two vacuum levels differ by over 1 eV. The closed cell has the same points in the plane, and its cut was opened by lengthening its third vector, with fewer points along that as it opens, which can move the curve's tail by up to 3% of the work. All values are from plane waves to 600 eV and the PAW datasets Ru_sv_GW and Ta_sv_GW. Stresses were corrected for the basis's Pulay stress. Moments, parallel on each face, were tried on any d elements among the atoms that lose bonds. A magnetic state is given if it's over 4 meV lower, so where moments are just setting in, a traction can be too high by a few per cent of the peak. PBEsol, RPBE and r²SCAN+rVV10 repeated the key energies, and the traction at r²SCAN's peak, as single points on its structures, strained to their own lattices, but for r²SCAN+rVV10, which is on r²SCAN's. The other functionals had the starting moments of r²SCAN's magnetic states, and tried no others. Bader's charges are from critic2. Neighbours are listed out to 3.22 Å, or to 1.22 times the nearest one's distance if that is more, and gaps are those on the k-mesh. There is no spin–orbit coupling, zero-point motion or temperature.", "known_errors": "On the cases calculated so far, the main method missed its check against published measurements, most of them taken from abstracts or at second hand: against solutes' measured enthalpies of segregation to elements' surfaces, the sign was right in 63 of 69. The size was off by 85% (0.33 eV) at the median of 30, and typically 1.7 times the measured one, and the order was right in 87% of the pairs whose measurements differ by over 30%. In a few tests, a finer k-mesh, a thicker slab or single points in a second code, our DFT code, moved a guest's change in the relaxed work by about 0.01 eV, or under 1% of its cell's work. A harder search of 9 random cases moved none by over 0.01 eV. Those forms are included, but a face, or a guest on a site, may have a lower one too. The changes in the rigid work and the traction depend far more on the guest's form, and on how it lies to the cut: with N in AlN, two equally low forms give the first as 0.0 and −1.0 eV. ", "change_in_the_relaxed_work_eV_per_guest": {"r2SCAN": -0.06, "PBEsol": -0.15, "RPBE": -0.02, "r2SCAN+rVV10": -0.06}, "agreement_on_that_change": "A method is within 0.03 eV of zero, so the sign is unsure. The methods span 0.13 eV, or 179% of their mean size.", "change_in_the_relaxed_work_percent": {"r2SCAN": -0.6, "PBEsol": -1.5, "RPBE": -0.3, "r2SCAN+rVV10": -0.6}, "change_in_the_rigid_work_eV_per_guest": {"r2SCAN": -0.03, "PBEsol": -0.11, "RPBE": 0.01, "r2SCAN+rVV10": -0.05}, "change_in_the_peak_traction_percent": {"r2SCAN": -1.4, "PBEsol": -2.3, "RPBE": -1.5, "r2SCAN+rVV10": -1.4}, "agreement_on_the_traction's_change": "A method is within 1.5 percentage points of zero, so the sign is unsure. The methods span 0.9 percentage points, or 55% of their mean size.", "relaxed_work_of_separation_J_per_m2": {"with_guests": {"r2SCAN": 5.7, "PBEsol": 6.03, "RPBE": 4.86, "r2SCAN+rVV10": 6.49}, "clean": {"r2SCAN": 5.74, "PBEsol": 6.12, "RPBE": 4.87, "r2SCAN+rVV10": 6.53}}, "peak_traction_GPa": {"with_guests": {"r2SCAN": 39.1, "PBEsol": 41.1, "RPBE": 34.4, "r2SCAN+rVV10": 41.4}, "clean": {"r2SCAN": 39.6, "PBEsol": 42.1, "RPBE": 34.9, "r2SCAN+rVV10": 42.0}}, "cut": {"bonds_broken_in_the_cell": "12 Ru–Ru of 2.64 Å", "outermost_atoms": "4 Ru on both faces", "gap_between_its_atomic_planes_ang": 2.13}, "perfect_crystal_r2SCAN": {"space_group": "P6_3/mmc (194)", "conventional_cell_to_which_the_indices_refer": {"a_ang": 2.704, "c_ang": 4.26, "gamma": 120.0}, "atoms": [{"element": "Ru", "neighbours_ang": "6 Ru at 2.641, 6 Ru at 2.704", "bader_charge_e": 0.0}]}, "guest_in_the_crystal_r2SCAN": {"distance_from_the_cut's_middle_ang": 1.1, "neighbours_ang": "12 Ru at 2.704", "bader_charge_e": 1.4, "expansion_along_the_normal_on_the_coarser_mesh_ang": 0.05, "that_on_the_finer_mesh_estimated_from_its_remaining_stress_ang": 0.11, "starts_on_the_coarser_mesh": [{"start": "one of the search's", "ended": "as the one given"}], "structure": {"cell_ang": [[5.408, 0.0, 0.0], [2.704, 4.684, 0.0], [0.0, 0.0, 17.089]], "atoms_ang": ["Ru -1.352 -0.801 1.125", "Ru -1.352 0.781 3.209", "Ru -1.352 -0.779 5.354", "Ru -1.352 0.781 7.477", "Ru -1.352 -0.779 9.599", "Ru -1.352 0.781 11.744", "Ru -1.352 -0.801 13.828", "Ru 0.017 1.571 1.125", "Ru -0.017 3.132 3.239", "Ru -0.001 1.561 5.354", "Ru -0.003 3.124 7.477", "Ru -0.001 1.561 9.599", "Ru -0.017 3.132 11.714", "Ru 0.017 1.571 13.828", "Ru -0.012 3.130 16.021", "Ru 1.352 -0.781 1.066", "Ru 1.352 0.761 3.239", "Ru 1.352 -0.781 5.353", "Ru 1.352 0.777 7.477", "Ru 1.352 -0.781 9.601", "Ru 1.352 0.761 11.714", "Ru 1.352 -0.781 13.887", "Ru 1.352 0.766 16.021", "Ru 2.687 1.571 1.125", "Ru 2.721 3.132 3.239", "Ru 2.705 1.561 5.354", "Ru 2.708 3.124 7.477", "Ru 2.705 1.561 9.599", "Ru 2.721 3.132 11.714", "Ru 2.687 1.571 13.828", "Ru 2.716 3.130 16.021", "Ta -1.352 0.781 16.021"]}}, "guest_on_a_face_r2SCAN": {"face": "upper", "height_over_the_host's_outermost_atom_ang": 0.06, "neighbours_ang": "3 Ru at 2.660, 6 Ru at 2.705", "bader_charge_e": 1.23, "work_function_eV": {"upper_face": 4.96, "lower_face": 4.98}, "starts_on_the_coarser_mesh": [{"start": "one of the search's", "ended": "as the one given"}], "structure": {"cell_ang": [[5.408, 0.0, 0.0], [2.704, 4.684, 0.0], [0.0, 0.0, 27.4]], "atoms_ang": ["Ru -1.351 -0.782 6.336", "Ru -1.351 0.781 8.382", "Ru -1.351 -0.781 10.516", "Ru -1.351 0.781 12.641", "Ru -1.351 -0.781 14.771", "Ru -1.351 0.781 16.900", "Ru -1.351 -0.769 19.018", "Ru 0.002 1.562 6.336", "Ru 0.000 3.123 8.374", "Ru 0.001 1.561 10.516", "Ru 0.001 3.122 12.641", "Ru 0.001 1.561 14.771", "Ru -0.018 3.133 16.879", "Ru -0.009 1.555 19.018", "Ru -0.007 3.127 21.118", "Ru 1.353 -0.781 6.342", "Ru 1.353 0.779 8.374", "Ru 1.353 -0.781 10.519", "Ru 1.353 0.781 12.641", "Ru 1.353 -0.781 14.771", "Ru 1.353 0.758 16.879", "Ru 1.353 -0.781 19.082", "Ru 1.353 0.772 21.118", "Ru 2.704 1.562 6.336", "Ru 2.706 3.123 8.374", "Ru 2.705 1.561 10.516", "Ru 2.705 3.122 12.641", "Ru 2.705 1.561 14.771", "Ru 2.724 3.133 16.879", "Ru 2.715 1.555 19.018", "Ru 2.713 3.127 21.118", "Ta -1.351 0.781 21.179"]}}, "clean_slab_r2SCAN": {"work_function_eV": 4.99, "largest_move_from_the_crystal's_sites_ang": 0.09}, "rigid_opening_with_guests_r2SCAN": {"columns": ["opening_ang", "energy_J_per_m2", "traction_GPa"], "rows": ["0 | 0.0 | -0.81", "0.25 | 0.459 | 31.4", "0.45 | 1.171 | 38.4", "0.55 | 1.558 | 39.1", "0.65 | 1.944 | 38.6", "0.9 | 2.858 | 34.3", "1.4 | 4.26 | 22.0", "2.2 | 5.377 | 7.85", "apart | 5.898 | –"]}, "rigid_opening_clean_r2SCAN": {"columns": ["opening_ang", "energy_J_per_m2", "traction_GPa"], "rows": ["0 | 0.0 | 0.15", "0.25 | 0.514 | 33.9", "0.45 | 1.261 | 39.5", "0.5 | 1.456 | 39.6", "0.65 | 2.04 | 38.6", "0.9 | 2.95 | 34.0", "1.4 | 4.334 | 21.6", "2.2 | 5.421 | 7.57", "apart | 5.916 | –"]}, "run_times": ["r²SCAN relaxation of the crystal, in VASP (2 atoms): 491 s on 16 vCPUs (AMD EPYC).", "a search of cuts and their faces on the learned potential PET-MAD (8 atoms): 147 s on 16 vCPUs (AMD EPYC).", "r²SCAN relaxation of a slab, in VASP (8 atoms): 353 s on 16 vCPUs (AMD EPYC).", "r²SCAN trial of moments, in VASP (8 atoms): 485 s on 16 vCPUs (AMD EPYC).", "r²SCAN relaxation of a slab, from a shake, in VASP (8 atoms): 817 s on 16 vCPUs (AMD EPYC).", "a search of faces in a wider cell on the learned potential PET-MAD (32 atoms): 318 s on 16 vCPUs (AMD EPYC).", "r²SCAN relaxation of a slab, in VASP, 2 runs (32 atoms): 569 to 1,479 s each on 32 vCPUs (AMD EPYC).", "r²SCAN trial of moments, in VASP, 3 runs (32 atoms): 1,240 to 3,075 s each on 32 vCPUs (AMD EPYC, Intel Xeon).", "r²SCAN relaxation of a slab, from a shake, in VASP (32 atoms): 7,187 s on 32 vCPUs (AMD EPYC).", "a search of a guest's sites on the learned potential PET-MAD (32 atoms): 90 s on 16 vCPUs (AMD EPYC).", "r²SCAN single point of the closed cell, in VASP, 3 runs (32 atoms): 388 to 937 s each on 32 vCPUs (AMD EPYC, Intel Xeon).", "r²SCAN single point of a slab, in VASP, 4 runs (32 atoms): 1,122 to 3,146 s each on 32 vCPUs (AMD EPYC, Intel Xeon).", "r²SCAN single point of a partly opened cut, in VASP, 14 runs (32 atoms): 675 to 1,497 s each on 32 vCPUs (AMD EPYC, Intel Xeon).", "PBEsol relaxation of the crystal, in VASP (2 atoms): 73 s on 16 vCPUs (AMD EPYC).", "PBEsol single point of the closed cell, in VASP, 2 runs (32 atoms): 603 to 719 s each on 32 vCPUs (AMD EPYC).", "PBEsol single point of a slab, in VASP, 4 runs (32 atoms): 513 to 1,608 s each on 32 vCPUs (AMD EPYC).", "PBEsol single point of a partly opened cut, in VASP, 2 runs (32 atoms): 559 to 635 s each on 32 vCPUs (AMD EPYC).", "RPBE relaxation of the crystal, in VASP (2 atoms): 80 s on 16 vCPUs (AMD EPYC).", "RPBE single point of the closed cell, in VASP, 2 runs (32 atoms): 591 to 616 s each on 32 vCPUs (AMD EPYC, Intel Xeon).", "RPBE single point of a slab, in VASP, 4 runs (32 atoms): 513 to 3,134 s each on 32 vCPUs (AMD EPYC).", "RPBE single point of a partly opened cut, in VASP, 2 runs (32 atoms): 788 to 973 s each on 32 vCPUs (AMD EPYC, Intel Xeon).", "r²SCAN+rVV10 single point of the closed cell, in VASP, 2 runs (32 atoms): 766 to 1,303 s each on 32 vCPUs (AMD EPYC).", "r²SCAN+rVV10 single point of a slab, in VASP, 4 runs (32 atoms): 769 to 1,826 s each on 32 vCPUs (AMD EPYC, Intel Xeon).", "r²SCAN+rVV10 single point of a partly opened cut, in VASP, 2 runs (32 atoms): 1,011 to 1,291 s each on 32 vCPUs (Intel Xeon).", "r²SCAN relaxation of the crystal with its guest, in VASP (32 atoms): 2,241 s on 32 vCPUs (Intel Xeon)."]}